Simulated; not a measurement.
{"material": "amorphous Y₄₄Si₃₄Al₂₂ oxide", "family": "silicate, aluminate and oxynitride glasses", "design": {"Al": 22, "Mg": 0, "Sr": 0, "La": 0, "Y": 44, "Sc": 0, "Ta": 0, "Ti": 0, "nitrogen": 0}, "nominal_atomic_percent": {"Y": 16.48, "Si": 12.73, "Al": 8.24, "O": 62.55}, "method": "One small cell of this glass, which a learned potential quenched from the melt. r²SCAN in the DFT code relaxed the atoms without spin, in a cell whose volume the potential had set, and HSE06 was run on the result. A gap lies between a cell's highest filled and lowest empty levels at Γ, so tail and defect states count. The formation energy is from the elements' crystals and O₂ and N₂ molecules, with no correction. The quench is many orders of magnitude faster than any real melt's, and the glass has no hydrogen or pores, so a deposited film may be denser or lighter. This composition may crystallise or unmix when it is really melted.", "check_against_measurements": "None of these values has been checked against measurements.", "atoms_in_the_cell": {"Al": 7, "O": 50, "Si": 10, "Y": 13}, "shows_crystalline_order": false, "formation_energy_ev_per_atom": -3.351, "r2scan_gap_ev": 4.201, "hse06_gap_ev": 5.264, "relaxation": {"converged": true, "steps": 10, "energy_change_ev": -0.122, "largest_force_left_ev_per_angstrom": 0.019}, "structure_from_the_learned_potential": {"cubic_cell_side_angstrom": 10.183, "positions_angstrom": {"Al": [[3.203, 0.077, 9.023], [6.233, 3.272, 9.229], [2.945, 7.77, 3.276], [0.275, 5.727, 7.225], [0.731, 3.056, 5.598], [4.113, 5.826, 9.342], [3.036, 4.53, 6.776]], "O": [[5.278, 6.995, 9.726], [1.235, 4.24, 6.903], [4.23, 1.166, 4.912], [1.786, 6.385, 3.374], [6.993, 0.681, 5.364], [2.901, 1.879, 2.448], [0.991, 7.016, 6.293], [7.268, 9.584, 0.089], [3.599, 4.57, 2.804], [1.723, 1.57, 5.603], [10.063, 8.593, 0.008], [7.185, 3.546, 0.564], [9.157, 1.853, 9.859], [7.474, 4.162, 8.243], [9.803, 9.18, 7.733], [9.956, 9.614, 4.26], [4.629, 7.336, 3.085], [3.316, 0.27, 7.267], [7.731, 1.743, 2.615], [3.446, 5.94, 7.712], [5.248, 8.014, 6.008], [3.394, 5.271, 5.184], [6.334, 1.579, 8.768], [9.588, 5.318, 1.505], [9.301, 2.406, 5.632], [2.878, 8.811, 4.673], [4.473, 9.937, 2.229], [0.407, 0.858, 1.697], [9.516, 7.65, 2.448], [1.187, 0.625, 9.285], [3.645, 2.917, 6.868], [2.097, 8.627, 2.035], [4.833, 9.623, 9.411], [2.188, 8.677, 8.785], [4.722, 4.131, 9.483], [2.709, 5.723, 0.248], [5.302, 2.132, 1.41], [7.007, 6.64, 7.503], [1.251, 3.933, 4.174], [8.96, 5.415, 6.306], [9.844, 6.006, 8.854], [6.347, 3.777, 3.114], [3.382, 1.305, 0.09], [7.83, 6.051, 3.572], [6.905, 9.217, 7.841], [1.083, 3.105, 0.24], [7.52, 6.839, 0.941], [6.921, 9.014, 2.866], [6.49, 4.585, 5.81], [7.937, 8.253, 5.712]], "Si": [[0.442, 1.599, 0.256], [0.66, 9.28, 8.941], [7.486, 5.145, 6.945], [6.689, 8.054, 6.688], [6.714, 2.772, 1.906], [4.021, 1.128, 1.588], [3.302, 1.497, 6.17], [6.308, 0.016, 9.077], [2.445, 4.947, 3.857], [8.501, 6.376, 2.139]], "Y": [[3.12, 3.632, 0.857], [8.659, 9.876, 2.052], [7.312, 2.661, 4.793], [8.978, 0.158, 6.027], [1.112, 6.963, 1.031], [5.601, 8.231, 1.205], [9.628, 7.337, 4.658], [9.227, 4.063, 9.924], [8.234, 7.673, 9.241], [2.977, 7.953, 6.709], [1.731, 0.288, 3.486], [5.512, 5.541, 3.981], [5.44, 9.616, 4.309]]}}, "structure_relaxed_by_dft": {"cubic_cell_side_angstrom": 10.183, "positions_angstrom": {"Al": [[3.133, 0.063, 9.054], [6.226, 3.241, 9.178], [2.951, 7.743, 3.257], [0.28, 5.734, 7.256], [0.736, 3.076, 5.664], [4.211, 5.842, 9.336], [3.065, 4.542, 6.794]], "O": [[5.443, 6.974, 9.651], [1.262, 4.248, 6.965], [4.085, 1.038, 4.886], [1.77, 6.373, 3.359], [7.009, 0.794, 5.293], [2.94, 1.926, 2.468], [0.992, 7.026, 6.333], [7.216, 9.568, 0.049], [3.595, 4.571, 2.838], [1.677, 1.569, 5.671], [9.981, 8.609, 0.045], [7.171, 3.548, 0.507], [9.152, 1.802, 10.034], [7.484, 4.144, 8.207], [9.735, 9.198, 7.77], [9.988, 9.635, 4.314], [4.634, 7.306, 3.047], [3.291, 0.273, 7.304], [7.746, 1.78, 2.563], [3.487, 5.952, 7.728], [5.257, 7.992, 5.939], [3.37, 5.33, 5.209], [6.287, 1.541, 8.72], [9.565, 5.31, 1.526], [9.312, 2.425, 5.699], [2.824, 8.739, 4.675], [4.444, 9.943, 2.254], [0.499, 0.844, 1.763], [9.538, 7.655, 2.467], [1.161, 0.615, 9.315], [3.673, 2.921, 6.802], [2.127, 8.604, 2.001], [4.772, 9.589, 9.43], [2.107, 8.642, 8.808], [4.725, 4.109, 9.442], [2.813, 5.774, 0.277], [5.316, 2.102, 1.345], [7.04, 6.623, 7.427], [1.253, 3.943, 4.239], [8.999, 5.383, 6.294], [9.82, 5.996, 8.877], [6.324, 3.802, 3.034], [3.35, 1.291, 0.109], [7.842, 6.073, 3.598], [6.833, 9.189, 7.804], [1.101, 3.105, 0.251], [7.519, 6.854, 0.988], [6.952, 9.052, 2.803], [6.515, 4.56, 5.77], [7.912, 8.312, 5.658]], "Si": [[0.48, 1.594, 0.335], [0.589, 9.281, 8.975], [7.514, 5.116, 6.9], [6.685, 8.031, 6.644], [6.702, 2.777, 1.851], [4.018, 1.133, 1.59], [3.268, 1.478, 6.182], [6.238, 10.163, 9.051], [2.436, 4.96, 3.886], [8.514, 6.393, 2.169]], "Y": [[3.142, 3.656, 0.868], [8.69, 9.888, 1.964], [7.445, 2.734, 4.678], [8.961, 0.204, 6.05], [1.111, 6.979, 1.018], [5.582, 8.24, 1.209], [9.666, 7.388, 4.663], [9.234, 4.041, 9.962], [8.12, 7.632, 9.252], [2.976, 7.938, 6.706], [1.82, 0.311, 3.552], [5.486, 5.532, 3.971], [5.513, 9.648, 4.287]]}}, "run_times": ["a learned potential's quench at 7 K/ps in LAMMPS, 4 melts to a run, 4 runs (398 to 403 atoms): 3,659 to 4,357 s each on 4 vCPUs (AMD EPYC).", "a learned potential's quench of 6 small cells in LAMMPS (80 atoms): 212 s on 4 vCPUs (AMD EPYC).", "r²SCAN relaxation, 6 runs (80 to 83 atoms): 38 to 62 s each on 16 vCPUs (Intel Xeon).", "r²SCAN single point, 6 runs (80 to 83 atoms): 9 to 16 s each on 16 vCPUs (Intel Xeon).", "HSE06 single point, 6 runs (80 to 83 atoms): 23 to 42 s each on 16 vCPUs (Intel Xeon)."]}